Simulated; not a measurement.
{"series": "The (110) films of PtAl2 (fluorite)", "what_changes": "the thickness", "about": "These values are gathered from the members' own records, and the series may have further members that aren't given here. A pair of members is compared in the methods that have both. The methods disagree on it if two put it in opposite orders, each by more than any stated margin, and it's otherwise too close to tell if one is within that margin. Signs are counted likewise. A percentage is null where the mean size is within the margin. Agreement between methods doesn't show that they're right.", "quantities": [{"quantity": "the ballistic conductance per area along [1-10], in 1/(fΩ m²)", "methods_and_checks": ["Plane-wave DFT in VASP, for perfect, free-standing cuts through the crystal, relaxed in r²SCAN in their shortest repeat, and scaled to each other method's lattice. PBEsol+SOC has spin–orbit coupling. Sizes are nominal. The ballistic conductance counts the open channels at 300 K, and isn't a resistivity. It hasn't been checked against measurements."], "members": [{"member": "0.21 nm, of Al2Pt", "r²SCAN": 1.27, "PBEsol": 1.27, "RPBE": 1.2, "PBEsol+SOC": 1.14}, {"member": "0.42 nm, of Al4Pt2", "r²SCAN": 1.1, "PBEsol": 1.07, "RPBE": 0.99, "PBEsol+SOC": 0.832}, {"member": "0.63 nm, of Al6Pt3", "r²SCAN": 0.716, "PBEsol": 0.729, "RPBE": 0.721, "PBEsol+SOC": 0.589}, {"member": "0.83 nm, of Al8Pt4", "r²SCAN": 0.663, "PBEsol": 0.694, "RPBE": 0.676, "PBEsol+SOC": 0.65}, {"member": "1.25 nm, of Al12Pt6", "r²SCAN": 0.649, "PBEsol": 0.645, "RPBE": 0.617, "PBEsol+SOC": 0.624}, {"member": "1.46 nm, of Al14Pt7", "r²SCAN": 0.692, "PBEsol": 0.702, "RPBE": 0.654, "PBEsol+SOC": 0.609}, {"member": "1.88 nm, of Al18Pt9", "r²SCAN": 0.659, "PBEsol": 0.66, "RPBE": 0.635, "PBEsol+SOC": 0.607}, {"member": "2.29 nm, of Al22Pt11", "r²SCAN": 0.701, "PBEsol": 0.702, "RPBE": 0.668, "PBEsol+SOC": 0.636}, {"member": "2.92 nm, of Al28Pt14", "r²SCAN": 0.698, "PBEsol": 0.696, "RPBE": 0.676, "PBEsol+SOC": 0.639}], "agreement": {"margin": 0.03, "all methods": {"on_each_member's_sign": {"agree": 9, "disagree": 0}, "on_each_pair's_order": {"agree": 16, "disagree": 4, "too_close_to_tell": 16}}, "PBEsol against r²SCAN": {"on_each_member's_sign": {"agree": 9, "disagree": 0}, "on_each_pair's_order": {"agree": 24, "disagree": 0, "too_close_to_tell": 12}, "mean_difference": 0.00222, "mean_absolute_difference_as_percent_of_the_mean_size": 1.3, "mean_absolute_difference_in_changes_between_members_as_percent_of_their_mean_size": 8.2}, "RPBE against r²SCAN": {"on_each_member's_sign": {"agree": 9, "disagree": 0}, "on_each_pair's_order": {"agree": 23, "disagree": 0, "too_close_to_tell": 13}, "mean_difference": -0.0346, "mean_absolute_difference_as_percent_of_the_mean_size": 4.9, "mean_absolute_difference_in_changes_between_members_as_percent_of_their_mean_size": 19.3}, "PBEsol+SOC against r²SCAN": {"on_each_member's_sign": {"agree": 9, "disagree": 0}, "on_each_pair's_order": {"agree": 16, "disagree": 2, "too_close_to_tell": 18}, "mean_difference": -0.0913, "mean_absolute_difference_as_percent_of_the_mean_size": 11.5, "mean_absolute_difference_in_changes_between_members_as_percent_of_their_mean_size": 38.5}}}, {"quantity": "the ballistic conductance per area along [001], in 1/(fΩ m²)", "methods_and_checks": ["Plane-wave DFT in VASP, for perfect, free-standing cuts through the crystal, relaxed in r²SCAN in their shortest repeat, and scaled to each other method's lattice. PBEsol+SOC has spin–orbit coupling. Sizes are nominal. The ballistic conductance counts the open channels at 300 K, and isn't a resistivity. It hasn't been checked against measurements."], "members": [{"member": "0.21 nm, of Al2Pt", "r²SCAN": 0.992, "PBEsol": 0.991, "RPBE": 0.961, "PBEsol+SOC": 0.972}, {"member": "0.42 nm, of Al4Pt2", "r²SCAN": 1.16, "PBEsol": 1.15, "RPBE": 1.06, "PBEsol+SOC": 0.83}, {"member": "0.63 nm, of Al6Pt3", "r²SCAN": 0.902, "PBEsol": 0.885, "RPBE": 0.861, "PBEsol+SOC": 0.638}, {"member": "0.83 nm, of Al8Pt4", "r²SCAN": 0.602, "PBEsol": 0.626, "RPBE": 0.613, "PBEsol+SOC": 0.588}, {"member": "1.25 nm, of Al12Pt6", "r²SCAN": 0.767, "PBEsol": 0.763, "RPBE": 0.751, "PBEsol+SOC": 0.661}, {"member": "1.46 nm, of Al14Pt7", "r²SCAN": 0.686, "PBEsol": 0.693, "RPBE": 0.69, "PBEsol+SOC": 0.53}, {"member": "1.88 nm, of Al18Pt9", "r²SCAN": 0.745, "PBEsol": 0.742, "RPBE": 0.724, "PBEsol+SOC": 0.623}, {"member": "2.29 nm, of Al22Pt11", "r²SCAN": 0.7, "PBEsol": 0.691, "RPBE": 0.678, "PBEsol+SOC": 0.59}, {"member": "2.92 nm, of Al28Pt14", "r²SCAN": 0.686, "PBEsol": 0.69, "RPBE": 0.68, "PBEsol+SOC": 0.571}], "agreement": {"margin": 0.03, "all methods": {"on_each_member's_sign": {"agree": 9, "disagree": 0}, "on_each_pair's_order": {"agree": 26, "disagree": 2, "too_close_to_tell": 8}}, "PBEsol against r²SCAN": {"on_each_member's_sign": {"agree": 9, "disagree": 0}, "on_each_pair's_order": {"agree": 32, "disagree": 0, "too_close_to_tell": 4}, "mean_difference": -0.001, "mean_absolute_difference_as_percent_of_the_mean_size": 1.1, "mean_absolute_difference_in_changes_between_members_as_percent_of_their_mean_size": 6.7}, "RPBE against r²SCAN": {"on_each_member's_sign": {"agree": 9, "disagree": 0}, "on_each_pair's_order": {"agree": 32, "disagree": 0, "too_close_to_tell": 4}, "mean_difference": -0.0247, "mean_absolute_difference_as_percent_of_the_mean_size": 3.5, "mean_absolute_difference_in_changes_between_members_as_percent_of_their_mean_size": 17.4}, "PBEsol+SOC against r²SCAN": {"on_each_member's_sign": {"agree": 9, "disagree": 0}, "on_each_pair's_order": {"agree": 26, "disagree": 2, "too_close_to_tell": 8}, "mean_difference": -0.137, "mean_absolute_difference_as_percent_of_the_mean_size": 17.1, "mean_absolute_difference_in_changes_between_members_as_percent_of_their_mean_size": 57.8}}}, {"quantity": "the excess energy over the bulk and any surplus element, for the nominal surface, as a mean of both faces, in J/m²", "methods_and_checks": ["Plane-wave DFT in VASP, for perfect, free-standing cuts through the crystal, relaxed in r²SCAN in their shortest repeat, and scaled to each other method's lattice. PBEsol+SOC has spin–orbit coupling. Sizes are nominal. The ballistic conductance counts the open channels at 300 K, and isn't a resistivity. It hasn't been checked against measurements."], "members": [{"member": "0.21 nm, of Al2Pt", "r²SCAN": 1.52, "PBEsol": 1.53, "RPBE": 1.2}, {"member": "0.42 nm, of Al4Pt2", "r²SCAN": 1.56, "PBEsol": 1.57, "RPBE": 1.25}, {"member": "0.63 nm, of Al6Pt3", "r²SCAN": 1.53, "PBEsol": 1.55, "RPBE": 1.23}, {"member": "0.83 nm, of Al8Pt4", "r²SCAN": 1.49, "PBEsol": 1.51, "RPBE": 1.2}, {"member": "1.25 nm, of Al12Pt6", "r²SCAN": 1.5, "PBEsol": 1.52, "RPBE": 1.2}, {"member": "1.46 nm, of Al14Pt7", "r²SCAN": 1.5, "PBEsol": 1.52, "RPBE": 1.21}, {"member": "1.88 nm, of Al18Pt9", "r²SCAN": 1.5, "PBEsol": 1.52, "RPBE": 1.21}, {"member": "2.29 nm, of Al22Pt11", "r²SCAN": 1.49, "PBEsol": 1.52, "RPBE": 1.2}, {"member": "2.92 nm, of Al28Pt14", "r²SCAN": 1.49, "PBEsol": 1.52, "RPBE": 1.2}], "agreement": {"margin": 0.03, "all methods": {"on_each_member's_sign": {"agree": 9, "disagree": 0}, "on_each_pair's_order": {"agree": 7, "disagree": 0, "too_close_to_tell": 29}}, "PBEsol against r²SCAN": {"on_each_member's_sign": {"agree": 9, "disagree": 0}, "on_each_pair's_order": {"agree": 8, "disagree": 0, "too_close_to_tell": 28}, "mean_difference": 0.02, "mean_absolute_difference_as_percent_of_the_mean_size": 1.3, "mean_absolute_difference_in_changes_between_members_as_percent_of_their_mean_size": null}, "RPBE against r²SCAN": {"on_each_member's_sign": {"agree": 9, "disagree": 0}, "on_each_pair's_order": {"agree": 7, "disagree": 0, "too_close_to_tell": 29}, "mean_difference": -0.298, "mean_absolute_difference_as_percent_of_the_mean_size": 19.7, "mean_absolute_difference_in_changes_between_members_as_percent_of_their_mean_size": null}}}]}